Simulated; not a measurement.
{"formula": "Th2CuAuAl6", "space_group": "P4mm", "property": "orbital make-up of the electronic states", "method": {"name": "r²SCAN, with Löwdin's projections of the states", "program": "our DFT code", "known_error": "In our tests on 61 crystals, our DFT code and VASP agreed within 0.05 eV on a centre and 1 point on a share nine times in ten, but another choice of orbitals often changes a share by 10 to 60% of itself, and typically moves a centre by 0.1 eV, or by 0.3 for an early metal's d and 0.7 for a metal's p."}, "notes": ["Our DFT code projects the states on free atoms' orbitals, made orthogonal by Löwdin's method, and our own script averages over energy, so counts and shares are approximate.", "A shell's centre is the mean energy of the middle 80% of its filled states, over all its element's atoms, and its marks are the means around their 10% and 90% points. Its count includes its share of the bonds, so a formally empty shell has one too.", "Energies are from the Fermi level, and states are counted down to −12 eV, or −17 for Th 6d and Al 3p. A shell may have gaps between its marks, so its centre is a mean and needn't be a level. Weight in a distant band can pull a mark far out, and the centre too.", "Densities of states are of both spins, and are converged to about 5%, except beside narrow peaks and in dips. Those at the Fermi level are averaged over about 0.1 eV, so beside a steep edge they take in its tail.", "The rest of the states lies in shells that aren't named, such as most elements' outer s, or in no orbital, as between the atoms. Most metals' empty p shells aren't projected on, so their neighbours' counts and shares take in part of that weight.", "The d shell of Th is wide enough to take in part of the neighbours' states, so its weight in the filled states and at the Fermi level can be too high.", "The f shell of Th is empty in the free atom, so its count is mixed in from other states, and its weight in the filled states and at the Fermi level depends much on the projection.", "These states are calculated without spin–orbit coupling, which would split Au 5d, Th 5f and Th 6d."], "structure": {"cell": {"a": 4.277, "c": 10.658}, "sites": [["Th", "1a", 0, 0, 0], ["Th", "1b", 0.5, 0.5, 0.4877], ["Cu", "1a", 0, 0, 0.3628], ["Au", "1b", 0.5, 0.5, 0.8674], ["Al", "1a", 0, 0, 0.585], ["Al", "1b", 0.5, 0.5, 0.0999], ["Al", "2c", 0.5, 0, 0.2476], ["Al", "2c", 0.5, 0, 0.7364]], "relaxed_in": "r²SCAN", "starting_structure": "a guess, made by putting other elements into another crystal's structure, and relaxing or resizing it with learned potentials"}, "values": {"filled_shells": {"Th 6d": {"electrons_per_atom": 3.0, "centre_eV": -2.73, "lower_mark_eV": -6.7, "upper_mark_eV": -0.7}, "Th 5f": {"electrons_per_atom": 0.5, "centre_eV": -1.82, "lower_mark_eV": -5.1, "upper_mark_eV": -0.2}, "Cu 3d": {"electrons_per_atom": 9.7, "centre_eV": -4.13, "lower_mark_eV": -4.7, "upper_mark_eV": -3.3}, "Au 5d": {"electrons_per_atom": 9.5, "centre_eV": -6.33, "lower_mark_eV": -7.2, "upper_mark_eV": -4.9}, "Al 3p": {"electrons_per_atom": 2.2, "centre_eV": -3.56, "lower_mark_eV": -7.5, "upper_mark_eV": -1.2}}, "states_at_the_fermi_level_per_eV_per_atom": 0.4, "mean_states_per_eV_per_atom_in_ranges_from_the_fermi_level": {"−1.5 to 0 eV": 0.33, "−0.3 to 0 eV": 0.28, "0 to 0.3 eV": 0.57, "0 to 1.5 eV": 0.76}, "shares_at_the_fermi_level_percent": {"Al 3p": 30, "Th 6d": 28, "Th 5f": 20, "Cu 3d": 2, "Au 5d": 1, "the rest": 18}, "states_at_the_fermi_level_per_eV_per_atom_of_its_element": {"Th 6d": 0.57, "Th 5f": 0.4, "Cu 3d": 0.088, "Au 5d": 0.058, "Al 3p": 0.2}}, "ground_state": {"method": "r²SCAN", "program": "our DFT code", "energy_above_hull_meV_per_atom": 2, "magnetic_order": "none"}, "notes_on_the_results": {"notes": ["Within 1.5 eV of the Fermi level the density of states, per eV and atom and averaged over about 0.1 eV, is highest (1.71) at the upper end of that range. Within 1.5 eV of the Fermi level it is lowest (0.21) at −0.40 eV."]}, "run_times": {"this_property": ["Our DFT code, r²SCAN single point with density of states (10 atoms, 256 k-points, 1,575-point k-mesh for the density of states): 67 s on 16 vCPUs (Intel Xeon)."]}}